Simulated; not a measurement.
{"reaction": "Ru(acac)2(CO) + Si2H6 → Ru(SiH3)2(acac)2(CO)", "what": "Oxidative addition in the gas: the metal inserts into the Si–SiH3 bond of Si2H6.", "abbreviations": {"acac": "acetylacetonate, C5H7O2"}, "about": "One reaction of two uncharged molecules in the gas. The first is a precursor for atomic layer or chemical vapour deposition, a fragment of one or the product of its earlier exchanges, and the other a co-reactant, etchant, by-product or radical that it may meet. Such reactions run where doses overlap, and are only analogues of those on a surface. The reaction was listed by rule, so the same pair may react faster in another way, and its molecules may never have been made. Each is taken as a monomer, though some, such as BH3 and many of Al's, dimerise. Formulas show which atoms are joined, and no multiple bonds.", "method": {"program": "PySCF 2.15.1, in Gaussian basis sets with density fitting. Elements beyond Kr have scalar-relativistic core potentials, and lighter ones no relativity.", "search": "The learned potential OrbMol-v2 searched each molecule's shapes, conformers and spins. It sought the path from random guesses with the bonds half made, and by drawing the free molecules together, and followed each saddle down on both sides. Isomers of one complex are taken to interconvert freely.", "structures": "The lowest few forms of each molecule and the lowest path's saddles were relaxed in ωB97X-D3(BJ), in def2-TZVP with def2-SVP on C and H. So were that path's intermediates, and the reactants' complex and the deepest one where the potential binds them by over 34 kJ/mol, in one whole spin. That functional also gave the harmonic vibrations (by finite differences), the dipoles, the Mayer bond orders and the Hirshfeld charges, whose free atoms are spherical, spin-restricted Hartree–Fock ones. A structure that is marked as repeated is ωB97X-V's instead, as are its vibrations.", "energies": "Single points on those structures in def2-TZVPD, with no counterpoise correction. ωB97M-V is the main method, and each molecule has the spin that is lowest in it. Open shells are unrestricted, and so is a singlet saddle, pair's complex or molecule with a partly filled d shell, where ωB97X-D3(BJ) finds that lower. Those states were tested for stability only in that functional, from which the others start. The d⁰ molecules of Cr, Ru and Os were tested too, unless a doubt says otherwise, but are taken as open shells only where all four functionals prefer that by 8 kJ/mol or more, since exact exchange favours it. Other singlet molecules are restricted and untested. r²SCAN has no exact exchange, and usually puts barriers too low. Spin–orbit coupling is left out, but for the levels of free O, OH and halogen atoms, which are from separate first-order PBE0 runs in our DFT code.", "thermal_terms": "Ideal gases at 1 bar, of rigid rotors with unscaled harmonic vibrations, each in one conformer. The entropy of modes under about 100 cm⁻¹ is damped by Grimme's formula. All the methods share these terms.", "rates": "Transition-state theory from the free reactants over each saddle, with Eckart's tunnelling. That is in series with their meeting, as hard spheres 5 Å across, and with the products' parting, by detailed balance with such a meeting (or for a single product, with its falling apart at kT/h). They're forward rates, in the limit of high pressure, with any complex in a steady state. An error of 10 kJ/mol changes one eightfold at 300 °C. The shared entropies' error can be tenfold too, and isn't in the spread."}, "known_errors": ["Against measurements on small molecules, ωB97M-V missed three of our five marks. Its reaction enthalpies are off by 7 kJ/mol on average (8%) in 27 cases with no transition metal, which passed, and by 20 (24%) in 14 with one, which missed. Its 16 rates of abstraction are off threefold on average, which passed. Its 12 other rates are off twentyfold, and their changes between like cases by 106%, which missed. The worst are its only two of transition metals: Ti(NMe2)4 with NH3 is ten million times too slow, for no known reason, and Fe(CO)4 with H2, which changes spin, 20,000 times too fast. Its 20 activation energies are off by 7 kJ/mol (42%), which missed. In that order CCSD(T), which lacks that Ti case, is off by 6%, 16%, elevenfold, eightfold and 21%. Four more cases have no calculated rate. Nearly all the rates are of silanes and germanes, and none is of Mo, W, Ru, Rh or Ir, nor of an exchange between centres, a silylation, an addition to an oxo or a transfer of O.", "In 47 random cases with a rate, most of them small, a separate search from other random starts gave one over ten times higher in 1 (2%), by 300,000 times, and over ten times lower in 2.", "DFT refines only the potential's lowest saddle for a stage, unless that fails. "], "molecules": {"Ru(acac)2(CO)": {"spin": "singlet", "charges_e": ["Ru +0.49"], "dipole_D": 1.75, "symmetry_number": 2}, "Si2H6": {"spin": "singlet", "reacting_bonds": ["Si–Si 2.33 Å, order 0.95"], "charges_e": ["Si +0.20"], "dipole_D": 0.0, "symmetry_number": 6}, "Ru(SiH3)2(acac)2(CO)": {"spin": "singlet", "reacting_bonds": ["Ru–Si 2.43 Å, order 0.73", "Ru–Si 2.45 Å, order 0.71"], "charges_e": ["Ru +0.38"], "dipole_D": 4.73, "symmetry_number": 1}}, "the_parted_bond_in_the_product": "Si–Si 2.64 Å, order 0.38", "reaction_enthalpy_at_298_K_kJ_mol": {"ωB97M-V": -73.0, "PW6B95-D3(BJ)": -64.6, "PBE0-D3(BJ)": -62.1, "r²SCAN-D4": -72.9, "range": "10.9 kJ/mol, 16% of their mean size", "signs": "agree"}, "of_which_zero_point_kJ_mol": 13.4, "reaction_entropy_at_298_K_J_mol_K": -181.8, "ωB97M-V_reaction_free_energy_at_1_bar_kJ_mol": {"100 °C": -4.9, "200 °C": 13.6, "300 °C": 31.9, "400 °C": 50.1}, "paths": [{"whole_spin": "singlet", "tries": 88, "path": "The lowest found. A lower one may exist.", "stages": [{"repeated": "So it was repeated in ωB97X-V, which gave any structure and vibrations here.", "saddle_between": "the reactants' complex and the product, by descents in DFT", "imaginary_mode_cm-1": "133i", "enthalpy_over_the_free_reactants_at_298_K_kJ_mol": {"ωB97M-V": 2.1, "PW6B95-D3(BJ)": 8.3, "PBE0-D3(BJ)": 14.9, "r²SCAN-D4": 4.3, "range": "12.8 kJ/mol, of values near zero", "signs": "agree"}, "of_which_zero_point_kJ_mol": 3.5, "entropy_at_298_K_J_mol_K": -165.9, "parting": ["Si–Si 2.39 Å, order 0.88"], "forming": ["Ru–Si 3.08 Å, order 0.15", "Ru–Si 3.20 Å, order 0.12"], "charge_on_the_first_reactants_atoms_e": 0.02, "structure_Å": "Ru 0.00 0.00 0.00; C 3.57 -2.20 -1.07; H 3.29 -2.51 -2.09; H 4.13 -3.02 -0.58; H 4.21 -1.31 -1.15; C 2.31 -1.84 -0.31; O 1.65 -0.88 -0.83; C 1.97 -2.56 0.84; H 2.65 -3.36 1.15; C 0.81 -2.38 1.62; C 0.55 -3.29 2.80; H 0.43 -2.67 3.70; H 1.35 -4.02 2.95; H -0.40 -3.82 2.64; O -0.09 -1.50 1.42; C -2.90 1.94 2.54; H -3.48 2.44 1.76; H -2.79 2.60 3.41; H -3.46 1.03 2.84; C -1.57 1.51 1.97; O -1.64 0.78 0.94; C -0.37 1.94 2.60; H -0.48 2.58 3.48; C 0.93 1.62 2.21; C 2.10 2.13 3.02; H 1.79 2.74 3.87; H 2.76 2.73 2.36; H 2.69 1.27 3.38; O 1.28 0.90 1.21; C 0.06 1.43 -1.19; O 0.10 2.34 -1.88; Si -2.44 -1.37 -1.30; H -3.06 -2.64 -1.77; H -3.28 -0.22 -1.73; H -2.34 -1.46 0.17; Si -0.54 -1.56 -2.74; H 0.30 -0.42 -3.15; H -1.36 -1.93 -3.93; H 0.27 -2.75 -2.37"}], "lowest_complexes_found": [{"what": "the reactants' complex", "enthalpy_over_the_free_reactants_at_298_K_kJ_mol": {"ωB97M-V": -92.3, "PW6B95-D3(BJ)": -84.0, "PBE0-D3(BJ)": -86.5, "r²SCAN-D4": -95.5, "range": "11.5 kJ/mol, 13% of their mean size", "signs": "agree"}, "entropy_at_298_K_J_mol_K": -171.2, "parting": ["Si–Si 2.32 Å, order 0.94"], "forming": ["Ru–Si 3.78 Å, order 0.00", "Ru–Si 2.53 Å, order 0.54"], "other_bonds_between_the_two": ["Ru–H 1.65 Å, order 0.46"], "charge_on_the_first_reactants_atoms_e": 0.06}]}], "rates": {"°C": [100, 200, 300, 400], "log10_rate_constant_cm3_per_molecule_and_s": {"ωB97M-V": [-15.5, -15.3, -15.2, -15.1], "PW6B95-D3(BJ)": [-16.3, -16.0, -15.7, -15.5], "PBE0-D3(BJ)": [-17.3, -16.7, -16.3, -16.1], "r²SCAN-D4": [-15.8, -15.6, -15.4, -15.2], "range": [1.8, 1.4, 1.1, 1.0]}, "ωB97M-V_log10_chance_per_collision": [-6.0, -5.9, -5.8, -5.7], "ωB97M-V_limited_at_300_°C_by": "a saddle", "ωB97M-V_tunnelling_factor_at_the_highest_saddle": [1.0, 1.0, 1.0, 1.0]}, "doubts": ["A single product has to lose its energy in collisions, so at a reactor's low pressure the rate can be far lower, or the product may fall apart in another way.", "Some of these results are doubtful; see the notes after them."], "notes_on_the_results": {"doubts": ["Its highest saddle lies below the free reactants in electronic energy, where transition-state theory overstates the rate.", "In the product the parted bond is only 0.31 Å longer than it was, so some of it remains, as a bridge or as in a σ complex."]}, "run_times": ["search over shapes, conformers and spins, with the learned potential OrbMol-v2, 2 runs (31 to 39 atoms): 160 to 266 s each on 16 vCPUs (AMD EPYC).", "ωB97X-D3(BJ) relaxations and vibrations, and single points in four functionals, in PySCF (31 atoms): 7,491 s on 16 vCPUs (Intel Xeon).", "search over shapes, conformers and spins, with the learned potential OrbMol-v2 (8 atoms): 16 s on 4 vCPUs (Intel Xeon).", "ωB97X-D3(BJ) relaxations and vibrations, and single points in four functionals, in PySCF (8 atoms): 60 s on 4 vCPUs (AMD EPYC).", "ωB97X-D3(BJ) relaxations and vibrations, and single points in four functionals, in PySCF (39 atoms): 13,007 s on 32 vCPUs (AMD EPYC).", "search for a reaction's path, with the learned potential OrbMol-v2 (39 atoms): 2,180 s on 16 vCPUs (AMD EPYC).", "ωB97X-D3(BJ) single points along a path, and a saddle search from its top, in PySCF (39 atoms): 46,087 s on 32 vCPUs (AMD EPYC).", "a repeat in ωB97X-V in PySCF, with no result as it passed its time limit: 60,004 s on 32 vCPUs (Intel Xeon).", "ωB97X-V single points along a path, and a saddle search from its top, in PySCF (39 atoms): 58,129 s on 60 vCPUs (AMD EPYC).", "ωB97X-D3(BJ) relaxation of a complex, its vibrations, and single points in four functionals, in PySCF (39 atoms): 13,508 s on 32 vCPUs (Intel Xeon)."]}